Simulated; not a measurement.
{"film": "amorphous Ga–Sn–Zn oxide (Ga:Sn:Zn = 1:2:4)", "atoms_in_a_cell": {"Ga": 10, "Sn": 20, "Zn": 40, "O": 95}, "method": "Plane-wave PAW calculations in our DFT code, on periodic amorphous cells of 52 to 72 metal atoms, which a learned potential quenched and r²SCAN relaxed. The other methods are single points there, and the nuclei are at rest. DD-PBE0 has 1/ε∞ of exact exchange, and HISS is a double range-separated hybrid. DD-RSH-CAM has Thomas and Fermi's range here, counting any filled outer d shells, which isn't fitted to ε(q) as the published method's is. In the gaps that share is 0.275 and that range 1.29 Å⁻¹, while for ε∞ DD-PBE0's share is 1.11 over r²SCAN's ε∞ of the cell. The structures are from the one k-point (¼, ¼, ¼), and the levels and masses from a 2×2×2 mesh that includes Γ. Permittivities are by perturbation theory, with the field on a shifted 2×2×2 mesh in r²SCAN, and at that one k-point in DD-PBE0, which lowered a hybrid's ε∞ by 1% in a cell of InGaZnO₄. The middle of the smooth cutoff is at 540 eV, or 510 in the hybrids and 570 in TASK, and the ageing's trials were at 330.", "film's_making": "The film is modelled by 6 cubic and periodic cells of 165 atoms, with no surface and no hydrogen of their own. They're fully oxidised (Ga at +3, Sn at +4, Zn at +2), so no cation dopes them, and they have no carriers. A learned potential cooled each from a melt, at 30 K/ps from 1,900 to 700 K, at no pressure. Its cations began mixed at random, and cells so small can't show whether they would separate. r²SCAN relaxed the cells to zero pressure, though a cube keeps a shear stress, mostly of 1 to 2 GPa, and aged them: it put a vacancy (neutral, and +2) or a proton at each O, or a hydride beside each metal atom, relaxed, undid that and relaxed again, and kept forms that were over 0.04 eV lower with no O–O or metal–metal bond. A wider search can still find lower ones. A sputtered or ALD film isn't made so, and its structure may differ.", "definitions": "The gap is from the highest filled level to the lowest empty one. The former is a localised tail state, so it isn't a Tauc gap. An edge's zero is the electrostatic potential within 0.5 Å of the O nuclei, less the free atom's, as a mean. It depends on the PAW datasets, so only changes between films in one method mean anything. Those aren't band offsets, since the zero moves with O's neighbours, as a core level does. The mass is the mean of three at the conduction band's minimum, with no carriers. The ions' part is harmonic and at fixed strain, and one soft mode can raise it greatly, so a film's is its cells' median. A metal atom is bonded to each O within 2.4 Å for Ga, 2.6 Å for Sn and 2.5 Å for Zn. The number of atoms that a state is spread over is the inverse of the sum of their shares' squares. Bragg strength is the mean of the three largest |⟨exp(ik·r)⟩|², and crystal-like atoms are counted by Steinhardt's q₆, each for the more ordered of the cations and the anions. A cell that passed 0.35 or 25% was dropped.", "known_errors": "The following tests are of the same methods in amorphous In–Ga–Zn oxides, and not in this film. In one cell of InGaZnO₄, Γ alone gave gaps within 0.05 eV (1.1%) of this mesh's in r²SCAN, TASK, HSE06, PBE0, DD-RSH-CAM and G₀W₀, and finer meshes raised r²SCAN's ε∞ by 0.4%. G₀W₀'s gap there, at Γ, was 21% wider from HSE06 than from r²SCAN. Before any ageing, eight cells of InGaZnO₄ that were three times as large had mean gaps at Γ 11 ± 4% narrower in r²SCAN and 7 ± 2% in HSE06 than eight of 168 atoms (with standard errors). So the gap isn't converged in size, probably since a larger cell holds a deeper tail state. In r²SCAN those cells were 1.3 ± 0.8% denser, and their mean bonds 0.1 to 0.2% longer. For ten cells drawn at random across the films, r²SCAN in VASP (at 600 eV, with its own PAW datasets) gave gaps at Γ 1.2 to 2.7% narrower than our DFT code's, and pressures of 0.8 to 1.1 GPa, which our DFT code's stiffnesses turn into 0.8 to 1.2% more volume. With harder datasets, at 750 eV and Γ alone, one of them had −0.6 GPa.", "lab_check": "Measured amorphous oxides with Sn, Si or Mg were compared with the nearest of our films, or with a mean of two. Films with W, Al, Hf or any other added cation weren't checked, nor were any masses, edges or permittivities. Four densities, of In–Si and In–Sn oxides, were 7.2% off in r²SCAN (root mean square), and their changes by 60% of the measured ones, which misses our bars of 5 and 50%. In–Si's three were 5 to 9% too high and In–Sn's 4% too low, but they were measured in different ways. With no bar set, ours were 16 and 21% denser than an ALD Sn–Zn oxide and SnO₂ from solution. The peaks of nine In–O, Sn–O and Zn–O bond lengths were 0.8% off (root mean square), within our bar of 2%. Against six measured gaps of oxides with Sn or Mg, HSE06's were 17 to 45% too narrow (31% on average), which misses our bar of 15%, r²SCAN's 63% and TASK's 36%, while DD-RSH-CAM's were on average 18% too wide. HISS's and DD-PBE0's were 12 and 15% off, either way (root mean squares). No method gave the changes from film to film better than guessing none, though the papers' ways of reading a gap differ by about as much as their films do. A measured gap is an extrapolated onset, which leaves out the tail states that set these.", "cell": 5, "structure_in_r²SCAN": {"cube's_side_Å": 12.7507, "positions_Å": ["Ga 5.151 9.463 6.902", "Ga 11.226 2.226 5.561", "Ga 7.886 10.049 8.273", "Ga 12.694 10.792 3.427", "Ga 4.311 4.662 6.875", "Ga 9.717 2.398 9.393", "Ga 5.634 10.882 0.771", "Ga 12.393 1.581 8.304", "Ga 3.736 0.876 0.703", "Ga 6.364 1.927 5.849", "Sn 8.227 10.826 2.451", "Sn 10.407 8.137 3.046", "Sn 5.832 7.102 8.818", "Sn 12.598 11.437 10.787", "Sn 5.954 0.799 2.997", "Sn 1.786 4.069 9.049", "Sn 9.269 7.023 9.739", "Sn 12.088 4.987 4.667", "Sn 9.232 6.707 0.200", "Sn 12.056 5.798 1.290", "Sn 0.475 6.697 10.290", "Sn 4.599 1.509 8.460", "Sn 9.030 1.528 3.723", "Sn 2.065 2.815 6.008", "Sn 1.171 7.664 3.563", "Sn 1.977 1.110 10.476", "Sn 2.485 10.008 5.666", "Sn 4.176 5.226 1.076", "Sn 9.501 12.030 10.678", "Sn 9.892 7.363 6.604", "Zn 4.731 4.044 3.813", "Zn 6.870 7.524 1.962", "Zn 6.610 6.734 5.369", "Zn 11.706 2.459 2.067", "Zn 11.290 4.762 7.641", "Zn 4.215 3.210 11.270", "Zn 1.860 4.316 2.872", "Zn 8.617 0.669 0.823", "Zn 6.489 12.242 10.742", "Zn 4.202 6.840 4.054", "Zn 10.792 9.109 11.450", "Zn 6.612 3.179 1.275", "Zn 11.352 4.558 10.794", "Zn 7.110 4.212 8.273", "Zn 5.098 9.602 10.366", "Zn 0.326 7.598 6.867", "Zn 0.444 12.449 5.839", "Zn 5.596 9.581 3.737", "Zn 2.548 8.730 9.356", "Zn 6.743 5.326 11.607", "Zn 9.328 3.489 12.667", "Zn 0.826 8.723 0.293", "Zn 7.507 11.546 5.681", "Zn 0.761 0.208 0.997", "Zn 2.426 11.198 8.579", "Zn 9.212 5.152 2.872", "Zn 7.208 2.187 10.910", "Zn 7.858 9.632 12.142", "Zn 3.347 6.739 11.384", "Zn 1.192 3.555 12.450", "Zn 10.955 11.032 0.834", "Zn 12.020 9.288 8.817", "Zn 2.920 1.067 3.789", "Zn 11.403 1.671 12.192", "Zn 3.104 11.240 2.492", "Zn 2.841 10.862 12.067", "Zn 10.650 10.209 5.887", "Zn 9.821 0.133 7.146", "Zn 8.622 4.252 5.592", "Zn 3.490 8.550 1.467", "O 1.015 2.880 10.603", "O 12.248 10.006 12.303", "O 12.620 5.251 12.151", "O 9.982 9.894 2.252", "O 4.274 11.989 0.087", "O 11.214 12.606 11.718", "O 4.107 2.748 6.792", "O 7.288 0.540 4.672", "O 7.261 6.610 0.216", "O 1.228 2.471 7.904", "O 10.589 4.047 5.748", "O 0.827 7.104 1.604", "O 4.279 7.646 9.941", "O 4.934 5.432 5.326", "O 5.802 4.662 2.093", "O 2.207 5.502 10.346", "O 1.403 8.346 5.497", "O 8.869 8.390 8.199", "O 9.887 8.568 4.943", "O 11.389 8.776 7.109", "O 3.439 9.571 7.625", "O 4.674 10.014 2.076", "O 4.419 9.853 5.234", "O 12.376 11.735 1.904", "O 4.857 4.823 11.892", "O 1.522 11.226 6.850", "O 9.028 8.238 11.447", "O 2.807 3.103 4.122", "O 7.334 6.171 9.822", "O 2.228 9.933 0.893", "O 8.708 3.611 3.756", "O 9.141 11.104 6.852", "O 11.817 0.815 6.740", "O 11.760 6.274 6.263", "O 11.096 6.202 3.325", "O 10.852 10.609 9.957", "O 7.325 10.386 4.126", "O 12.334 8.906 3.278", "O 8.424 6.236 5.727", "O 5.545 2.368 4.262", "O 2.418 0.418 1.925", "O 12.570 4.226 2.523", "O 2.496 4.146 0.912", "O 0.259 0.399 9.560", "O 10.968 7.540 0.852", "O 8.120 0.552 11.639", "O 5.663 1.208 10.212", "O 9.875 0.585 9.108", "O 5.393 5.158 8.288", "O 11.058 1.832 3.728", "O 11.109 2.923 8.323", "O 6.179 10.537 11.747", "O 3.124 0.254 9.046", "O 0.176 2.041 0.558", "O 1.081 7.668 8.624", "O 9.820 5.943 8.150", "O 7.930 11.251 9.702", "O 8.060 3.093 9.419", "O 3.359 10.319 10.312", "O 7.612 1.782 2.202", "O 3.156 1.786 11.967", "O 7.234 9.443 1.281", "O 10.435 2.906 11.047", "O 5.082 1.837 1.432", "O 10.070 4.971 1.029", "O 1.416 12.345 11.793", "O 3.527 2.937 9.491", "O 9.320 10.917 12.436", "O 8.783 7.034 2.364", "O 6.756 12.074 1.667", "O 4.069 7.098 0.398", "O 11.853 11.336 4.939", "O 0.797 10.308 9.475", "O 1.774 10.796 3.896", "O 12.573 5.040 9.233", "O 7.432 3.556 12.281", "O 3.028 8.202 3.341", "O 10.096 2.023 0.924", "O 6.568 10.571 7.070", "O 7.135 3.474 6.505", "O 0.168 3.291 5.421", "O 1.583 7.869 11.436", "O 9.296 12.533 2.558", "O 6.494 8.973 9.235", "O 5.986 7.598 3.680", "O 4.375 12.518 3.557", "O 2.431 4.704 7.162", "O 9.713 5.678 11.206", "O 3.478 5.465 2.938", "O 1.095 5.820 4.282", "O 11.383 7.699 10.104", "O 9.462 1.488 5.761", "O 1.869 0.928 5.406", "O 5.723 7.681 6.897", "O 5.956 0.809 7.243"], "greatest_shear_stress_from_being_held_cubic_GPa": 1.5}, "network_in_r²SCAN": {"percent_of_atoms_by_their_number_of_bonds": {"Ga": {"4": 70, "5": 30}, "Sn": {"5": 30, "6": 70}, "Zn": {"3": 5, "4": 70, "5": 22, "6": 2}, "O": {"2": 1, "3": 55, "4": 44}}, "bonds'_quartiles_Å": {"Ga–O": [1.838, 1.862, 1.912], "Sn–O": [2.022, 2.072, 2.106], "Zn–O": [1.942, 1.988, 2.061]}, "percent_of_linked_polyhedra_that_share": {"a corner": 81, "an edge": 19, "a face": 0}, "radius_of_a_cell's_widest_void_to_the_nuclei_Å": 2.6, "Bragg_strength": 0.17, "percent_of_crystal-like_atoms": 2, "mean_Bader_charges_e": {"Ga": 1.95, "Sn": 2.52, "Zn": 1.32, "O": -1.29}}, "edge_states_in_HSE06": {"highest_filled": {"atoms_that_it_is_spread_over": 12, "percent_on": {"Ga": 1, "Sn": 1, "Zn": 16, "O": 82}}, "lowest_empty": {"atoms_that_it_is_spread_over": 143, "percent_on": {"Ga": 5, "Sn": 19, "Zn": 24, "O": 52}}}, "warnings_on_these_values": ["permittivities: soft_polar_mode", "DD-PBE0's ε∞: coarse_field_mesh"], "values": {"gap, in eV": {"r²SCAN": 1.18, "TASK": 2.04, "HSE06": 2.33, "HISS": 3.22, "DD-PBE0": 3.27, "DD-RSH-CAM": 4.11}, "valence edge against a reference at the O atoms, in eV": {"r²SCAN": -9.84, "TASK": -10.3, "HSE06": -10.7, "HISS": -11.7, "DD-PBE0": -11.29, "DD-RSH-CAM": -12.14}, "conduction edge against a reference at the O atoms, in eV": {"r²SCAN": -8.66, "TASK": -8.25, "HSE06": -8.37, "HISS": -8.47, "DD-PBE0": -8.02, "DD-RSH-CAM": -8.03}, "electron's effective mass, in m₀": {"r²SCAN": 0.249, "TASK": 0.314, "HSE06": 0.276}, "optical permittivity ε∞": {"r²SCAN": 4.03, "DD-PBE0": 3.57}, "ions' part of the static permittivity": {"r²SCAN": 9.4}, "density, in g/cm³": {"r²SCAN": 5.77}, "mean Ga–O bond, in Å": {"r²SCAN": 1.888}, "mean Sn–O bond, in Å": {"r²SCAN": 2.081}, "mean Zn–O bond, in Å": {"r²SCAN": 2.014}, "mean number of bonds of Ga": {"r²SCAN": 4.3}, "mean number of bonds of Sn": {"r²SCAN": 5.7}, "mean number of bonds of Zn": {"r²SCAN": 4.22}, "mean number of bonds of O": {"r²SCAN": 3.43}}, "ageing_in_r²SCAN": {"trials": 355, "distinct_lower_forms_found,_summed_over_their_rounds": 0, "lower_forms_taken": 0, "each_cell's_fall_in_energy_eV": [0.0], "like_trials_afterwards_at_random_sites": 24, "falls_of_over_0.04_eV_in_those": []}, "note_on_the_runs": "A run of the ageing, or of its test, holds up to about 50 relaxations, of which only the longest gives the steps and atoms below. A figure in a warning there is one run's.", "run_times": ["anneals by molecular dynamics, and relaxations with a learned potential, and not DFT, 3 runs (165 atoms): 122 to 930 s each on one shared H100.", "r²SCAN relaxation of the atoms and the volume, in our DFT code (165 atoms): 155 s on 16 vCPUs (Intel Xeon).", "rough r²SCAN relaxations that age the cell, in our DFT code, 119 runs (164 to 166 atoms): 128 to 4,101 s each on 8 vCPUs (AMD EPYC, Intel Xeon).", "permittivities by perturbation theory, in r²SCAN and then DD-PBE0, in our DFT code (165 atoms): 88 s on one H100.", "single points in r²SCAN, TASK, HSE06, HISS, DD-PBE0, DD-RSH-CAM, with the search for lower states, in our DFT code (165 atoms): 198 s on one H100.", "effective masses by perturbation theory, in r²SCAN, TASK and HSE06, in our DFT code (165 atoms): 24 s on one H100.", "r²SCAN relaxations that test the cell's ageing, in our DFT code (164 atoms): 2,924 s on 16 vCPUs (Intel Xeon)."]}